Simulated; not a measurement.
{"material": "Amm2 La₄O₄Se₃(100) on Fm-3m GeTe(100)", "family": "junctions of semiconductors and insulators", "design": {"substrate": "GeTe Fm-3m", "film": "La4O4Se3", "fit": 1}, "method": "One abrupt interface between two stoichiometric slabs in vacuum, at 0 K, with the film strained to the substrate. Indices are on the axes of each space group's standard setting. Each crystal was relaxed beforehand in r²SCAN+rVV10 in VASP. The learned potential PET-MAD ranked its faces and endings, and with D3 chose the arrangement, and but for magnetic metals and some other magnets set the film's thinning and inner displacements and each slab's far face, which DFT holds as they are. r²SCAN+rVV10 in our DFT code (PAW, 480 eV, dipole correction) relaxed up to 6 Å on each side of the interface, and the same atoms of each slab alone, for up to three pairs of endings. The values are those of the pair with the highest work of separation less the cost of its two cuts, which is the potential's less what the bare slabs gain in DFT. Band edges are those of the unstrained bulk crystals in HSE06, plus any spin–orbit shift from r²SCAN in VASP, lined up by the atoms' potentials in each slab's middle, and followed to the interface along any field there.", "check_against_measurements": {"summary": "The valence offsets were compared with published measurements on 103 pairs, whatever face was measured, and the conduction offsets on 40, many of them derived from measured gaps. They were 0.91 and 0.93 eV off (root mean square). Half of the valence offsets were within 0.38 eV, but 19 missed by over 1 eV, and the worst by 3.9 eV. Sorted afterwards, those with a face that is said to be made neutral by a partly filled plane, or with a warning of a field, did no better than predicting no change, and those with a gap of over 6 eV were about 1.2 eV off. The work and the dipole are unchecked. About a fifth of the library was added after this comparison: most of its magnets, ordered alloys and semimetals, every crystal of over 24 atoms, and those with Pr, Nd or a noble gas.", "properties": {"valence offset": {"bar": "missed, with a mean error in a change of 0.92 eV, against a bar of 0.35 and 1.76 for predicting no change", "least_change_taken_as_resolved": "0.95 eV"}, "conduction offset": {"bar": "missed, with a mean error in a change of 0.70 eV, against a bar of 0.35 and 1.42 for predicting no change", "least_change_taken_as_resolved": "0.95 eV"}}}, "known_limit": "Our DFT code often warns that a k-mesh, which is shifted off Γ, lacks the crystal's symmetry. For 107 bulk crystals with that warning, the HSE06 gaps were within 0.1 eV of VASP's. Its effect on the slabs is untested.", "warnings": ["Spin–orbit coupling may close or invert GeTe's gap, which these edges don't allow for, so they may be out by a few tenths of an eV.", "Nothing tests how far the two crystals would react in time, or whether this interface could be grown. Other faces, endings or oxygen contents can give very different values."], "caution": "Some of these results are doubtful; see the notes after them.", "substrate": {"formula": "GeTe", "space_group": "Fm-3m", "lattice_lengths_A": [5.945, 5.945, 5.945], "face": "(100)", "cells_in_the_ending": 1, "outer_planes_before_relaxing": "GeTe, GeTe at 3.0 Å", "on_the_relaxed_bare_face": "each element's outermost atom lies at a depth of 0.0 Å for Te and 0.2 Å for Ge", "hse06_gap_eV": 0.28, "r2scan_rvv10_gap_without_spin_orbit_coupling_eV": 0.12, "spin_orbit_coupling_included": true, "bare_ionisation_energy_eV": 4.28, "bare_electron_affinity_eV": 4.0}, "film": {"formula": "La4O4Se3", "space_group": "Amm2", "lattice_lengths_A": [8.534, 4.092, 13.157], "face": "(100)", "cells_in_the_ending": 2, "outer_planes_before_relaxing": "LaOSe, La₂O₂ at 2.0 Å", "on_the_relaxed_bare_face": "each element's outermost atom lies at a depth of 0.0 Å for Se, 0.2 Å for O and 0.3 Å for La", "note": "The lattice lengths are the unstrained crystal's, and the bare levels the strained film's.", "hse06_gap_eV": 2.23, "r2scan_rvv10_gap_without_spin_orbit_coupling_eV": 1.81, "spin_orbit_coupling_included": true, "bare_ionisation_energy_eV": 4.85, "bare_electron_affinity_eV": 2.62}, "fit": "2 cells of La₄O₄Se₃(100) on 3 of GeTe(100), with [010] along [011], in 53.0 Å² and 114 atoms; the film is strained by +2.7% and −4.2% in the plane and +0.4% along its normal", "values": {"valence_offset_eV": -1.8, "conduction_offset_eV": 0.15, "work_of_separation_J_per_m2": 0.5, "shortest_distance_across_A": 2.57, "interface_dipole_eV": -1.23, "alignment": "straddling (type I), with the lower conduction edge in GeTe and the higher valence edge in GeTe"}, "standard_errors": {}, "definitions": {"valence_offset_eV": "The film's valence edge less the substrate's.", "conduction_offset_eV": "The film's conduction edge less the substrate's.", "work_of_separation_J_per_m2": "The energy to part the interface into two relaxed slabs, with the film still strained.", "shortest_distance_across_A": "The shortest distance between an atom of the substrate and one of the film.", "interface_dipole_eV": "How far joining raises the film's levels against the substrate's, from where a common vacuum level puts them."}, "search": ["the learned potential PET-MAD, with D3's dispersion, relaxed 32 placings, and has a work of separation of 0.51 J/m² for this one", "GeTe ends, before relaxing and in one cell of its face, in GeTe, GeTe at 3.0 Å", "La₄O₄Se₃(100) is made neutral by a partly filled outer plane, and ends, before relaxing and in 2 cells of its face, in LaOSe, La₂O₂ at 2.0 Å"], "other_endings": [], "bonding": "shortest distance across 2.57 Å (Se–Ge, the film's atom first); contacts within 1.17 times their covalent radii and 0.7 Å of both atoms' shortest: Se–Ge 1.9 per nm² at 2.57 Å, La–Te 1.9 per nm² at 3.24 Å", "structure": {"cell_A": [[4.204, 0.0, 0.0], [0.0, 12.611, 0.0], [0.0, 0.0, 64.0]], "symbols": "Ge Te Ge Te Ge Te Ge Te Ge Te Ge Te Ge Te Ge Te Ge Te Ge Te Ge Te Ge Te Ge Te Ge Te Ge Te Ge Te Ge Te Ge Te Ge Te Ge Te Ge Te Ge Te Ge Te Ge Te La Se O La La O O Se Se La O La O Se Se O O La La La O Se La O Se La La O O Se Se La O La O Se Se O O La La La O Se La O Se La La O O Se Se La O La O Se Se O O La La O La Se", "substrate_atoms": 48, "positions_from_the_learned_potential_A": [[2.1, 2.27, 7.67], [0.0, 12.49, 7.5], [4.2, 0.09, 10.34], [2.1, 2.0, 10.46], [2.1, 2.1, 13.48], [0.0, 0.0, 13.48], [0.0, 0.0, 16.45], [2.1, 2.1, 16.45], [2.1, 2.1, 19.42], [0.0, 0.0, 19.42], [0.0, 0.0, 22.4], [2.1, 2.1, 22.4], [2.1, 2.01, 25.35], [0.0, 0.08, 25.42], [0.0, 12.46, 28.25], [2.11, 2.2, 28.14], [2.1, 6.47, 7.67], [0.0, 4.08, 7.5], [4.2, 4.3, 10.34], [2.1, 6.2, 10.46], [2.1, 6.31, 13.48], [0.0, 4.2, 13.48], [0.0, 4.2, 16.45], [2.1, 6.31, 16.45], [2.1, 6.31, 19.42], [0.0, 4.2, 19.42], [0.0, 4.2, 22.4], [2.1, 6.31, 22.4], [2.1, 6.12, 25.51], [0.0, 4.26, 25.31], [0.0, 4.04, 28.51], [2.11, 6.34, 28.42], [2.1, 10.68, 7.67], [0.0, 8.29, 7.5], [4.2, 8.5, 10.34], [2.1, 10.41, 10.46], [2.1, 10.51, 13.48], [0.0, 8.41, 13.48], [4.2, 8.41, 16.45], [2.1, 10.51, 16.45], [2.1, 10.51, 19.42], [4.2, 8.41, 19.42], [0.0, 8.41, 22.4], [2.1, 10.51, 22.4], [2.1, 10.4, 25.6], [0.0, 8.47, 25.51], [4.2, 8.2, 28.28], [2.11, 10.64, 28.58], [0.01, 7.47, 56.26], [2.12, 9.77, 56.5], [2.12, 6.34, 56.29], [0.01, 11.5, 54.61], [2.11, 5.11, 54.36], [2.11, 12.5, 54.4], [0.01, 6.23, 54.32], [2.11, 9.23, 53.71], [0.01, 2.85, 53.59], [2.11, 0.84, 52.34], [0.01, 12.23, 52.31], [0.01, 7.32, 52.2], [2.11, 6.03, 52.23], [2.11, 9.25, 51.07], [0.01, 2.95, 51.07], [2.11, 0.02, 50.11], [0.01, 6.32, 50.11], [0.01, 11.43, 50.05], [2.11, 5.12, 50.05], [0.01, 7.48, 48.02], [0.01, 0.05, 48.02], [2.11, 9.82, 48.02], [2.11, 1.17, 48.02], [2.11, 6.36, 48.02], [0.01, 3.51, 48.02], [0.01, 11.43, 45.99], [2.11, 5.12, 45.99], [2.11, 0.02, 45.93], [0.01, 6.33, 45.93], [2.11, 9.26, 44.98], [0.01, 2.95, 44.98], [2.11, 0.93, 43.73], [0.01, 12.3, 43.73], [0.01, 7.23, 43.73], [2.11, 5.99, 43.73], [2.11, 9.25, 42.49], [0.01, 2.95, 42.49], [2.11, 0.02, 41.54], [0.01, 6.32, 41.54], [0.01, 11.43, 41.48], [2.11, 5.12, 41.48], [0.01, 7.48, 39.45], [0.01, 0.05, 39.45], [2.11, 9.82, 39.44], [2.11, 1.17, 39.45], [2.11, 6.36, 39.45], [0.01, 3.51, 39.44], [0.01, 11.43, 37.42], [2.11, 5.12, 37.42], [2.11, 0.02, 37.36], [0.01, 6.33, 37.36], [2.11, 9.31, 36.52], [0.01, 2.95, 36.42], [2.11, 0.96, 35.24], [0.01, 12.31, 35.2], [0.01, 7.25, 35.19], [2.11, 5.99, 35.2], [2.11, 9.21, 33.91], [0.01, 2.98, 33.92], [2.11, 12.52, 33.13], [0.01, 6.3, 33.14], [0.01, 11.41, 33.01], [2.11, 5.36, 32.89], [0.01, 0.24, 31.2], [2.1, 1.31, 31.25], [0.01, 3.73, 31.02]], "relaxed_positions_A": [[2.1, 2.27, 7.67], [0.0, 12.49, 7.5], [4.2, 0.09, 10.34], [2.1, 2.0, 10.46], [2.1, 2.1, 13.48], [0.0, 0.0, 13.48], [0.0, 0.0, 16.45], [2.1, 2.1, 16.45], [2.1, 2.1, 19.42], [0.0, 0.0, 19.42], [0.0, 0.0, 22.4], [2.1, 2.1, 22.4], [2.1, 2.07, 25.32], [0.0, -0.03, 25.38], [-0.0, 12.42, 28.17], [2.1, 2.13, 28.11], [2.1, 6.47, 7.67], [0.0, 4.08, 7.5], [4.2, 4.3, 10.34], [2.1, 6.2, 10.46], [2.1, 6.31, 13.48], [0.0, 4.2, 13.48], [0.0, 4.2, 16.45], [2.1, 6.31, 16.45], [2.1, 6.31, 19.42], [0.0, 4.2, 19.42], [0.0, 4.2, 22.4], [2.1, 6.31, 22.4], [2.1, 6.19, 25.5], [0.0, 4.2, 25.32], [-0.0, 4.01, 28.45], [2.1, 6.28, 28.4], [2.1, 10.68, 7.67], [0.0, 8.29, 7.5], [4.2, 8.5, 10.34], [2.1, 10.41, 10.46], [2.1, 10.51, 13.48], [0.0, 8.41, 13.48], [4.2, 8.41, 16.45], [2.1, 10.51, 16.45], [2.1, 10.51, 19.42], [4.2, 8.41, 19.42], [0.0, 8.41, 22.4], [2.1, 10.51, 22.4], [2.1, 10.44, 25.51], [0.0, 8.38, 25.44], [4.2, 8.2, 28.19], [2.1, 10.52, 28.46], [0.01, 7.48, 56.29], [2.11, 9.78, 56.53], [2.11, 6.36, 56.32], [0.0, 11.52, 54.65], [2.11, 5.12, 54.39], [2.11, 12.52, 54.44], [0.01, 6.25, 54.36], [2.11, 9.25, 53.74], [0.01, 2.87, 53.63], [2.11, 0.86, 52.38], [0.01, 12.25, 52.35], [0.01, 7.34, 52.24], [2.11, 6.04, 52.26], [2.11, 9.27, 51.1], [0.01, 2.97, 51.1], [2.11, 0.04, 50.14], [0.0, 6.34, 50.14], [0.0, 11.44, 50.09], [2.11, 5.14, 50.09], [0.01, 7.5, 48.05], [0.01, 0.07, 48.05], [2.11, 9.84, 48.05], [2.11, 1.19, 48.05], [2.11, 6.37, 48.05], [0.0, 3.53, 48.05], [0.01, 11.45, 46.03], [2.11, 5.14, 46.03], [2.11, 0.04, 45.97], [0.0, 6.34, 45.97], [2.11, 9.27, 45.01], [0.01, 2.97, 45.01], [2.11, 0.95, 43.77], [0.01, 12.31, 43.77], [0.01, 7.25, 43.77], [2.11, 6.01, 43.77], [2.11, 9.27, 42.53], [0.01, 2.97, 42.53], [2.11, 0.04, 41.57], [0.0, 6.34, 41.57], [0.0, 11.44, 41.51], [2.11, 5.14, 41.51], [0.01, 7.5, 39.48], [0.01, 0.07, 39.48], [2.11, 9.84, 39.48], [2.11, 1.19, 39.48], [2.11, 6.37, 39.48], [0.0, 3.53, 39.48], [0.01, 11.45, 37.45], [2.11, 5.14, 37.45], [2.11, 0.04, 37.4], [0.0, 6.34, 37.4], [2.11, 9.32, 36.38], [0.01, 2.96, 36.42], [2.11, 0.97, 35.25], [0.01, 12.31, 35.24], [0.01, 7.2, 35.17], [2.11, 5.96, 35.2], [2.11, 9.15, 33.88], [0.0, 2.96, 33.88], [2.11, 12.51, 33.15], [0.01, 6.27, 33.11], [0.0, 11.42, 33.06], [2.11, 5.32, 32.87], [0.0, 0.19, 31.23], [2.1, 1.25, 31.23], [0.0, 3.67, 31.0]], "largest_force_eV_per_A": 0.078}, "notes_on_the_results": {"warnings": ["La₄O₄Se₃'s bare levels, and so the dipole, are those of its partly filled plane, and may be far from a real surface's. So may the line-up, where the crystals hardly bond."]}, "run_times": ["structure search with the learned potential PET-MAD and D3 (114 atoms): 155 s on 16 vCPUs (Intel Xeon).", "r²SCAN+rVV10 potentials and edges of a bulk crystal in our DFT code, 2 runs (2 to 11 atoms): 3 to 9 s each on 16 vCPUs (AMD EPYC).", "HSE06 band edges of a bulk crystal in our DFT code, 2 runs (2 to 11 atoms): 5 to 18 s each on 16 vCPUs (AMD EPYC).", "r²SCAN+rVV10 relaxation of a slab in our DFT code, 3 runs (48 to 114 atoms): 96 to 905 s each on 16 vCPUs (AMD EPYC).", "r²SCAN+rVV10 single point of a slab in our DFT code, 3 runs (48 to 114 atoms): 44 to 318 s each on 16 vCPUs (AMD EPYC)."]}